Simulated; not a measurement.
{"formula": "Rb2Mg5Tl3", "space_group": "I4/mmm", "property": "plasma frequency and Fermi velocity", "method": {"name": "r²SCAN", "program": "The DFT code and BoltzTraP2 26.3.1", "known_error": "In our tests on 28 metals, its plasma frequencies missed the measured ones by 13% in the median and were mostly too high, most of all in the magnets Fe and FeSn, at 1.7 and 2.6 times the measured."}, "notes": ["BoltzTraP2 interpolated the bands from 1223 irreducible k-points. The sums over the Fermi surface are at 300 K, without spin–orbit coupling. The plasma frequency is Drude's, unscreened. All electrons are taken to have one mean free path λ, which isn't calculated. Correlations that make electrons heavier are left out."], "structure": {"cell": {"a": 4.969, "c": 25.052}, "sites": [["Rb", "4e", 0, 0, 0.302], ["Mg", "2a", 0, 0, 0], ["Mg", "8g", 0, 0.5, 0.074], ["Tl", "2b", 0, 0, 0.5], ["Tl", "4e", 0, 0, 0.1381]], "relaxed_in": "r²SCAN", "starting_structure": "a guess, made by putting other elements into another crystal's structure, and relaxing or resizing it with learned potentials"}, "values": {"plasma_frequency_eV": 3.74, "rms_fermi_velocity_1e5_m_per_s": 5.7, "resistivity_times_mean_free_path_1e-16_ohm_m2": 21.7, "lowest_plasma_frequency_eV": 1.82, "highest_plasma_frequency_eV": 4.4, "resistivity_times_mean_free_path_along_best_axis_1e-16_ohm_m2": 16.3, "resistivity_times_mean_free_path_along_worst_axis_1e-16_ohm_m2": 63.8}, "ground_state": {"method": "r²SCAN", "program": "dft", "energy_above_hull_meV_per_atom": 0, "magnetic_order": "none"}, "notes_on_the_results": {"notes": ["The plasma frequency is 4.40 eV in the ab plane and 1.82 along c, with a root mean square of 3.74. On their own k-mesh, these sums have 0.51 states per eV and atom at the Fermi level.", "The resistivity times λ is 16.3 × 10⁻¹⁶ Ω m² in the ab plane and 63.8 along c, with a harmonic mean of 21.7."]}, "run_times": {"this_property": ["r²SCAN single point with band energies (10 atoms, 144 k-points, bands at 35 k-points): 11 s on 4 vCPUs (Intel Xeon).", "r²SCAN single point with band energies, 8 runs (10 atoms, 144 k-points): from 11 s (bands at 72 k-points) to 38 s (bands at 1,223 k-points) on 16 vCPUs, summing to 2.8 min.", "BoltzTraP2, band interpolation and Boltzmann transport, 5 runs (10 atoms, 5 bands): from 3 s (35 irreducible k-points) to 12 s (1,223 irreducible k-points) on 4 vCPUs (AMD EPYC), summing to 29 s.", "Together these used 48 vCPU-minutes."]}}